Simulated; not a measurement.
{"material": "P4₂/mnm SnO₂(100) on Fm-3m TbN(100)", "family": "junctions of semiconductors and insulators", "design": {"substrate": "TbN", "film": "SnO2", "fit": 1}, "method": "One abrupt interface between two stoichiometric slabs in vacuum, at 0 K, with the film strained to the substrate. Indices are on the axes of each space group's standard setting. Each crystal was relaxed beforehand in r²SCAN+rVV10 in VASP. The learned potential PET-MAD ranked its faces and endings, and with D3 chose the arrangement, and but for magnetic metals and some other magnets set the film's thinning and inner displacements and each slab's far face, which DFT holds as they are. r²SCAN+rVV10 in our DFT code (PAW, 480 eV, dipole correction) relaxed up to 6 Å on each side of the interface, and the same atoms of each slab alone, for up to three pairs of endings. The values are those of the pair with the highest work of separation less the cost of its two cuts, which is the potential's less what the bare slabs gain in DFT. Band edges are those of the unstrained bulk crystals in HSE06, plus any spin–orbit shift from r²SCAN in VASP, lined up by the atoms' potentials in each slab's middle, and followed to the interface along any field there.", "check_against_measurements": {"summary": "The valence offsets were compared with published measurements on 103 pairs, whatever face was measured, and the conduction offsets on 40, many of them derived from measured gaps. They were 0.91 and 0.93 eV off (root mean square). Half of the valence offsets were within 0.38 eV, but 19 missed by over 1 eV, and the worst by 3.9 eV. Sorted afterwards, those with a face that is said to be made neutral by a partly filled plane, or with a warning of a field, did no better than predicting no change, and those with a gap of over 6 eV were about 1.2 eV off. The work and the dipole are unchecked. About a fifth of the library was added after this comparison: most of its magnets, ordered alloys and semimetals, every crystal of over 24 atoms, and those with Pr, Nd or a noble gas.", "properties": {"valence offset": {"bar": "missed, with a mean error in a change of 0.92 eV, against a bar of 0.35 and 1.76 for predicting no change", "least_change_taken_as_resolved": "0.95 eV"}, "conduction offset": {"bar": "missed, with a mean error in a change of 0.70 eV, against a bar of 0.35 and 1.42 for predicting no change", "least_change_taken_as_resolved": "0.95 eV"}}}, "known_limit": "Where our DFT code holds a lanthanide's 4f shell in the core, it uses pslibrary's PAW files with an added f projector. That projector was set by agreement with VASP, so a repeat in VASP isn't wholly independent.", "warnings": ["The 4f electrons of Tb are held in the core, as for a trivalent atom, by pslibrary's PAW files with an added f projector that was set by agreement with VASP.", "Nothing tests how far the two crystals would react in time, or whether this interface could be grown. Other faces, endings or oxygen contents can give very different values."], "caution": "Some of these results are doubtful; see the notes after them.", "substrate": {"formula": "TbN", "space_group": "Fm-3m", "lattice_lengths_A": [4.916, 4.916, 4.916], "face": "(100)", "cells_in_the_ending": 1, "outer_planes_before_relaxing": "TbN, TbN at 2.5 Å", "on_the_relaxed_bare_face": "each element's outermost atom lies at a depth of 0.0 Å for Tb and 0.1 Å for N", "hse06_gap_eV": 0.73, "r2scan_rvv10_gap_without_spin_orbit_coupling_eV": 0.28, "spin_orbit_coupling_included": true, "bare_ionisation_energy_eV": 3.86, "bare_electron_affinity_eV": 3.13}, "film": {"formula": "SnO2", "space_group": "P4_2/mnm", "lattice_lengths_A": [4.752, 4.752, 3.205], "face": "(100)", "cells_in_the_ending": 1, "outer_planes_before_relaxing": "O, Sn at 0.9 Å, O at 1.8 Å, O at 2.4 Å", "on_the_relaxed_bare_face": "each element's outermost atom lies at a depth of 0.0 Å for O and 1.0 Å for Sn", "note": "The lattice lengths are the unstrained crystal's, and the bare levels the strained film's.", "hse06_gap_eV": 2.85, "r2scan_rvv10_gap_without_spin_orbit_coupling_eV": 1.75, "spin_orbit_coupling_included": true, "bare_ionisation_energy_eV": 9.26, "bare_electron_affinity_eV": 6.41}, "fit": "3 cells of SnO₂(100) on 4 of TbN(100), with [010] along [001], in 48.3 Å² and 144 atoms; the film is strained by +3.4% and +2.2% in the plane and −3.5% along its normal", "values": {"valence_offset_eV": -3.17, "conduction_offset_eV": -1.05, "work_of_separation_J_per_m2": 0.99, "shortest_distance_across_A": 2.41, "interface_dipole_eV": 2.23, "alignment": "a broken gap (type III), with the lower conduction edge in SnO₂ and the higher valence edge in TbN"}, "standard_errors": {"valence_offset_eV": 0.2, "conduction_offset_eV": 0.2, "interface_dipole_eV": 0.2}, "definitions": {"valence_offset_eV": "The film's valence edge less the substrate's.", "conduction_offset_eV": "The film's conduction edge less the substrate's.", "work_of_separation_J_per_m2": "The energy to part the interface into two relaxed slabs, with the film still strained.", "shortest_distance_across_A": "The shortest distance between an atom of the substrate and one of the film.", "interface_dipole_eV": "How far joining raises the film's levels against the substrate's, from where a common vacuum level puts them.", "standard_errors": "Rough allowances for tied endings, a field in a slab, charge in r²SCAN's bands or a semimetal's gap on the k-mesh. They aren't statistical, and leave out the method's own error."}, "search": ["the learned potential PET-MAD, with D3's dispersion, relaxed 32 placings, and has a work of separation of 1.25 J/m² for this one", "TbN ends, before relaxing and in one cell of its face, in TbN, TbN at 2.5 Å", "SnO₂ ends, before relaxing and in one cell of its face, in O, Sn at 0.9 Å, O at 1.8 Å, O at 2.4 Å", "the potential has no spin, and was given Y in place of Tb"], "other_endings": [], "bonding": "shortest distance across 2.41 Å (O–Tb, the film's atom first); contacts within 1.17 times their covalent radii and 0.7 Å of both atoms' shortest: O–Tb 6.2 per nm² at 2.41–2.45 Å, Sn–Tb 2.1 per nm² at 3.56 Å", "structure": {"cell_A": [[3.476, 3.476, 0.0], [-6.952, 6.952, 0.0], [0.0, 0.0, 53.76]], "symbols": "Tb N Tb N Tb N Tb N Tb N Tb N Tb N Tb N Tb N Tb N Tb N Tb N Tb N Tb N Tb N Tb N Tb N Tb N Tb N Tb N Tb N Tb N Tb N Tb N Tb N Tb N Tb N Tb N Tb N Tb N Tb N Tb N Tb N Tb N Tb N Tb N O Sn O O Sn O O Sn O O Sn O O Sn O O Sn O O Sn O O Sn O O Sn O O Sn O O Sn O O Sn O O Sn O O Sn O O Sn O O Sn O O Sn O O Sn O O Sn O O Sn O O Sn O O Sn O O Sn O O Sn O", "substrate_atoms": 72, "positions_from_the_learned_potential_A": [[-0.0, 6.95, 6.86], [-1.74, 5.21, 6.89], [-1.73, 5.21, 9.23], [-0.01, 6.95, 9.22], [-0.0, 6.95, 11.68], [-1.74, 5.21, 11.68], [-1.74, 5.21, 14.13], [-3.48, 6.95, 14.13], [-3.48, 3.48, 16.59], [-1.74, 5.21, 16.59], [-1.74, 5.21, 19.05], [-0.0, 3.48, 19.05], [-3.48, 3.48, 21.51], [-1.74, 5.21, 21.51], [-1.72, 5.2, 23.99], [-3.47, 3.49, 23.9], [-3.49, 3.5, 26.52], [-1.72, 5.25, 26.28], [-3.48, 6.95, 6.86], [-1.74, 8.69, 6.89], [-5.21, 5.21, 9.23], [-3.48, 6.95, 9.22], [-3.48, 6.95, 11.68], [-1.74, 8.69, 11.68], [-1.74, 8.69, 14.13], [3.48, 3.48, 14.13], [-3.48, 6.95, 16.59], [-1.74, 8.69, 16.59], [-1.74, 8.69, 19.05], [-0.0, 6.95, 19.05], [-3.48, 6.95, 21.51], [-1.74, 8.69, 21.51], [-5.21, 5.22, 23.96], [-3.48, 6.95, 23.96], [-3.46, 6.96, 26.32], [-1.75, 8.68, 26.24], [-3.48, 10.43, 6.86], [1.73, 1.73, 6.89], [-5.21, 8.69, 9.23], [3.47, 3.47, 9.22], [3.48, 3.48, 11.68], [-5.21, 8.69, 11.68], [1.74, 1.74, 14.13], [-0.0, 3.48, 14.13], [0.0, 0.0, 16.59], [1.74, 1.74, 16.59], [1.74, 1.74, 19.05], [-3.48, 6.95, 19.05], [0.0, 0.0, 21.51], [1.74, 1.74, 21.51], [1.72, 1.76, 23.99], [-6.94, 6.95, 23.9], [-6.93, 6.94, 26.52], [-5.18, 8.72, 26.28], [-0.0, 3.47, 6.86], [1.73, 5.21, 6.89], [-1.73, 1.74, 9.23], [-0.01, 3.47, 9.22], [-0.0, 3.48, 11.68], [1.74, 5.21, 11.68], [-1.74, 1.74, 14.13], [-0.0, 6.95, 14.13], [0.0, 3.48, 16.59], [1.74, 5.21, 16.59], [1.74, 5.21, 19.05], [3.48, 3.48, 19.05], [0.0, 3.48, 21.51], [1.74, 5.21, 21.51], [1.74, 5.21, 23.99], [-0.02, 3.46, 23.92], [-0.01, 3.47, 26.45], [1.65, 5.13, 26.23], [1.71, 2.84, 46.9], [0.95, 4.4, 45.88], [2.89, 4.02, 45.01], [-0.07, 3.38, 44.46], [0.42, 1.56, 43.56], [-1.4, 2.06, 42.65], [1.51, 2.64, 42.18], [1.0, 4.45, 41.27], [2.81, 3.95, 40.36], [-0.09, 3.37, 39.89], [0.42, 1.55, 38.98], [-1.39, 2.05, 38.06], [1.5, 2.63, 37.59], [1.0, 4.45, 36.68], [2.81, 3.95, 35.77], [-0.09, 3.37, 35.3], [0.42, 1.55, 34.39], [-1.37, 2.08, 33.46], [1.53, 2.62, 33.01], [0.99, 4.45, 32.19], [2.73, 3.93, 31.12], [-0.12, 3.33, 30.92], [0.43, 1.58, 29.9], [-0.73, 2.72, 28.62], [-0.61, 5.16, 46.9], [-1.36, 6.72, 45.88], [0.58, 6.34, 45.01], [-2.39, 5.7, 44.46], [-1.9, 3.87, 43.56], [-3.71, 4.38, 42.65], [-0.81, 4.96, 42.18], [-1.32, 6.77, 41.27], [0.49, 6.26, 40.36], [-2.41, 5.68, 39.89], [-1.9, 3.87, 38.98], [-3.71, 4.37, 38.06], [-0.81, 4.95, 37.59], [-1.32, 6.77, 36.68], [0.49, 6.26, 35.77], [-2.41, 5.68, 35.3], [-1.9, 3.87, 34.39], [-3.69, 4.4, 33.4], [-0.83, 4.99, 33.01], [-1.33, 6.77, 32.08], [0.48, 6.18, 31.12], [-2.35, 5.75, 30.58], [-1.87, 3.87, 29.9], [-3.5, 4.32, 28.75], [-2.93, 7.47, 46.9], [-3.68, 9.04, 45.88], [-1.74, 8.66, 45.01], [-4.71, 8.02, 44.46], [-4.22, 6.19, 43.56], [-6.03, 6.69, 42.65], [-3.13, 7.28, 42.18], [-3.64, 9.08, 41.27], [-1.83, 8.58, 40.36], [-4.72, 8.0, 39.89], [-4.22, 6.19, 38.98], [-6.03, 6.69, 38.06], [-3.13, 7.27, 37.59], [-3.64, 9.08, 36.68], [-1.83, 8.58, 35.77], [-4.72, 8.0, 35.3], [-4.22, 6.19, 34.39], [-6.01, 6.72, 33.41], [-3.14, 7.27, 32.96], [-3.64, 9.08, 32.08], [-1.84, 8.56, 31.1], [-4.65, 8.06, 30.58], [-4.34, 6.07, 29.64], [-6.09, 6.91, 28.75]], "relaxed_positions_A": [[-0.0, 6.95, 6.86], [-1.74, 5.21, 6.89], [-1.73, 5.21, 9.23], [-0.01, 6.95, 9.22], [0.0, 6.95, 11.68], [-1.74, 5.21, 11.68], [-1.74, 5.21, 14.13], [-3.48, 6.95, 14.13], [-3.48, 3.48, 16.59], [-1.74, 5.21, 16.59], [-1.74, 5.21, 19.05], [0.0, 3.48, 19.05], [-3.48, 3.48, 21.51], [-1.74, 5.21, 21.51], [-1.72, 5.19, 23.98], [-3.48, 3.48, 23.94], [-3.5, 3.49, 26.51], [-1.71, 5.23, 26.3], [-3.48, 6.95, 6.86], [-1.74, 8.69, 6.89], [-5.21, 5.21, 9.23], [-3.48, 6.95, 9.22], [-3.48, 6.95, 11.68], [-1.74, 8.69, 11.68], [-1.74, 8.69, 14.13], [3.48, 3.48, 14.13], [-3.48, 6.95, 16.59], [-1.74, 8.69, 16.59], [-1.74, 8.69, 19.05], [0.0, 6.95, 19.05], [-3.48, 6.95, 21.51], [-1.74, 8.69, 21.51], [-5.22, 5.21, 23.96], [-3.48, 6.95, 24.0], [-3.47, 6.95, 26.33], [-1.75, 8.67, 26.25], [-3.48, 10.43, 6.86], [1.73, 1.73, 6.89], [-5.21, 8.69, 9.23], [3.47, 3.47, 9.22], [3.48, 3.48, 11.68], [-5.21, 8.69, 11.68], [1.74, 1.74, 14.13], [0.0, 3.48, 14.13], [0.0, 0.0, 16.59], [1.74, 1.74, 16.59], [1.74, 1.74, 19.05], [-3.48, 6.95, 19.05], [0.0, 0.0, 21.51], [1.74, 1.74, 21.51], [1.72, 1.75, 23.98], [-6.94, 6.95, 23.94], [-6.94, 6.92, 26.51], [-5.19, 8.72, 26.3], [-0.0, 3.47, 6.86], [1.73, 5.21, 6.89], [-1.73, 1.74, 9.23], [-0.01, 3.47, 9.22], [0.0, 3.48, 11.68], [1.74, 5.21, 11.68], [-1.74, 1.74, 14.13], [0.0, 6.95, 14.13], [0.0, 3.48, 16.59], [1.74, 5.21, 16.59], [1.74, 5.21, 19.05], [3.48, 3.48, 19.05], [0.0, 3.48, 21.51], [1.74, 5.21, 21.51], [1.73, 5.21, 23.97], [-0.02, 3.45, 23.96], [-0.02, 3.46, 26.43], [1.66, 5.13, 26.23], [1.73, 2.86, 46.89], [0.97, 4.42, 45.87], [2.91, 4.05, 45.0], [-0.06, 3.4, 44.44], [0.44, 1.58, 43.54], [-1.38, 2.08, 42.64], [1.52, 2.66, 42.17], [1.01, 4.47, 41.26], [2.83, 3.97, 40.34], [-0.07, 3.39, 39.88], [0.44, 1.57, 38.96], [-1.38, 2.08, 38.05], [1.52, 2.65, 37.58], [1.01, 4.47, 36.67], [2.83, 3.97, 35.76], [-0.07, 3.39, 35.29], [0.44, 1.57, 34.38], [-1.36, 2.09, 33.47], [1.54, 2.65, 33.01], [1.02, 4.48, 32.15], [2.79, 3.98, 31.14], [-0.06, 3.4, 30.83], [0.44, 1.59, 29.85], [-0.83, 2.63, 28.6], [-0.59, 5.18, 46.89], [-1.35, 6.74, 45.87], [0.59, 6.36, 45.0], [-2.37, 5.72, 44.44], [-1.88, 3.89, 43.54], [-3.7, 4.4, 42.64], [-0.79, 4.98, 42.17], [-1.3, 6.79, 41.26], [0.51, 6.29, 40.34], [-2.39, 5.71, 39.88], [-1.88, 3.89, 38.96], [-3.69, 4.39, 38.05], [-0.8, 4.97, 37.58], [-1.3, 6.79, 36.67], [0.51, 6.29, 35.76], [-2.39, 5.71, 35.29], [-1.88, 3.89, 34.38], [-3.68, 4.4, 33.43], [-0.81, 5.0, 33.01], [-1.31, 6.78, 32.07], [0.52, 6.24, 31.14], [-2.33, 5.78, 30.57], [-1.87, 3.9, 29.85], [-3.54, 4.37, 28.76], [-2.91, 7.49, 46.89], [-3.66, 9.06, 45.87], [-1.72, 8.68, 45.0], [-4.69, 8.04, 44.44], [-4.2, 6.21, 43.54], [-6.01, 6.71, 42.64], [-3.11, 7.3, 42.17], [-3.62, 9.1, 41.26], [-1.81, 8.6, 40.34], [-4.71, 8.02, 39.88], [-4.2, 6.21, 38.96], [-6.01, 6.71, 38.05], [-3.11, 7.29, 37.58], [-3.62, 9.1, 36.67], [-1.81, 8.6, 35.76], [-4.71, 8.02, 35.29], [-4.2, 6.21, 34.38], [-6.0, 6.72, 33.43], [-3.13, 7.28, 32.97], [-3.63, 9.1, 32.07], [-1.82, 8.59, 31.14], [-4.63, 8.08, 30.57], [-4.33, 6.08, 29.67], [-6.04, 6.88, 28.76]], "largest_force_eV_per_A": 0.048}, "notes_on_the_results": {"warnings": ["The slab of SnO₂ carries a field, by which its levels are put 0.19 eV lower at the interface than in its middle. The values are less sure for that.", "In r²SCAN's narrower gaps the two crystals' bands overlap, so charge that passes between them may make the offsets too small."]}, "run_times": ["structure search with the learned potential PET-MAD and D3 (144 atoms): 323 s on 16 vCPUs (AMD EPYC).", "r²SCAN+rVV10 potentials and edges of a bulk crystal in our DFT code, 2 runs (2 to 6 atoms): 4 to 6 s each on 16 vCPUs (AMD EPYC, Intel Xeon).", "HSE06 band edges of a bulk crystal in our DFT code (2 atoms): 8 s on 16 vCPUs (AMD EPYC).", "HSE06 band edges of a bulk crystal in our DFT code (6 atoms): 5 s on 16 vCPUs (AMD EPYC).", "r²SCAN+rVV10 relaxation of a slab in our DFT code, 3 runs (72 to 144 atoms): 58 to 420 s each on 16 vCPUs (AMD EPYC, Intel Xeon).", "r²SCAN+rVV10 single point of a slab in our DFT code, 3 runs (72 to 144 atoms): 19 to 143 s each on 16 vCPUs (AMD EPYC, Intel Xeon)."]}